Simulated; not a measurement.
{"reaction": "MoF6 + Al(N(CH3)2)3 → Mo(N(CH3)2)F5 + Al(N(CH3)2)2F", "what": "Exchange of ligands in the gas: F on Mo changes places with N(CH3)2 on the Al of Al(N(CH3)2)3.", "about": "One reaction of two uncharged molecules in the gas. The first is a precursor for atomic layer or chemical vapour deposition, a fragment of one or the product of its earlier exchanges, and the other a co-reactant, etchant, by-product or radical that it may meet. Such reactions run where doses overlap, and are only analogues of those on a surface. The reaction was listed by rule, so the same pair may react faster in another way, and its molecules may never have been made. Each is taken as a monomer, though some, such as BH3 and many of Al's, dimerise. Formulas show which atoms are joined, and no multiple bonds.", "method": {"program": "PySCF 2.15.1, in Gaussian basis sets with density fitting. Elements beyond Kr have scalar-relativistic core potentials, and lighter ones no relativity.", "search": "The learned potential OrbMol-v2 searched each molecule's shapes, conformers and spins. It sought the path from random guesses with the bonds half made, and by drawing the free molecules together, and followed each saddle down on both sides. Isomers of one complex are taken to interconvert freely.", "structures": "The lowest few forms of each molecule and the lowest path's saddles were relaxed in ωB97X-D3(BJ), in def2-TZVP with def2-SVP on C and H. So were that path's intermediates, and the reactants' complex and the deepest one where the potential binds them by over 34 kJ/mol, in one whole spin. That functional also gave the harmonic vibrations (by finite differences), the dipoles, the Mayer bond orders and the Hirshfeld charges, whose free atoms are spherical, spin-restricted Hartree–Fock ones. A structure that is marked as repeated is ωB97X-V's instead, as are its vibrations.", "energies": "Single points on those structures in def2-TZVPD, with no counterpoise correction. ωB97M-V is the main method, and each molecule has the spin that is lowest in it. Open shells are unrestricted, and so is a singlet saddle, pair's complex or molecule with a partly filled d shell, where ωB97X-D3(BJ) finds that lower. Those states were tested for stability only in that functional, from which the others start. The d⁰ molecules of Cr, Ru and Os were tested too, unless a doubt says otherwise, but are taken as open shells only where all four functionals prefer that by 8 kJ/mol or more, since exact exchange favours it. Other singlet molecules are restricted and untested. r²SCAN has no exact exchange, and usually puts barriers too low. Spin–orbit coupling is left out, but for the levels of free O, OH and halogen atoms, which are from separate first-order PBE0 runs in our DFT code.", "thermal_terms": "Ideal gases at 1 bar, of rigid rotors with unscaled harmonic vibrations, each in one conformer. The entropy of modes under about 100 cm⁻¹ is damped by Grimme's formula. All the methods share these terms.", "rates": "Transition-state theory from the free reactants over each saddle, with Eckart's tunnelling. That is in series with their meeting, as hard spheres 5 Å across, and with the products' parting, by detailed balance with such a meeting (or for a single product, with its falling apart at kT/h). They're forward rates, in the limit of high pressure, with any complex in a steady state. An error of 10 kJ/mol changes one eightfold at 300 °C. The shared entropies' error can be tenfold too, and isn't in the spread."}, "known_errors": ["Against measurements on small molecules, ωB97M-V missed three of our five marks. Its reaction enthalpies are off by 7 kJ/mol on average (8%) in 27 cases with no transition metal, which passed, and by 20 (24%) in 14 with one, which missed. Its 16 rates of abstraction are off threefold on average, which passed. Its 12 other rates are off twentyfold, and their changes between like cases by 106%, which missed. The worst are its only two of transition metals: Ti(NMe2)4 with NH3 is ten million times too slow, for no known reason, and Fe(CO)4 with H2, which changes spin, 20,000 times too fast. Its 20 activation energies are off by 7 kJ/mol (42%), which missed. In that order CCSD(T), which lacks that Ti case, is off by 6%, 16%, elevenfold, eightfold and 21%. Four more cases have no calculated rate. Nearly all the rates are of silanes and germanes, and none is of Mo, W, Ru, Rh or Ir, nor of an exchange between centres, a silylation, an addition to an oxo or a transfer of O.", "In 47 random cases with a rate, most of them small, a separate search from other random starts gave one over ten times higher in 1 (2%), by 300,000 times, and over ten times lower in 2.", "DFT refines only the potential's lowest saddle for a stage, unless that fails. "], "molecules": {"MoF6": {"spin": "singlet", "reacting_bonds": ["Mo–F 1.82 Å, order 0.97"], "charges_e": ["Mo +1.15"], "dipole_D": 0.0, "symmetry_number": 24}, "Al(N(CH3)2)3": {"spin": "singlet", "reacting_bonds": ["Al–N 1.78 Å, order 1.11"], "charges_e": ["Al +0.58"], "dipole_D": 0.0, "symmetry_number": 6}, "Mo(N(CH3)2)F5": {"spin": "singlet", "reacting_bonds": ["Mo–N 1.89 Å, order 1.25"], "charges_e": ["Mo +1.03"], "dipole_D": 6.36, "symmetry_number": 2}, "Al(N(CH3)2)2F": {"spin": "singlet", "reacting_bonds": ["Al–F 1.66 Å, order 1.05"], "charges_e": ["Al +0.64"], "dipole_D": 2.02, "symmetry_number": 2}}, "reaction_enthalpy_at_298_K_kJ_mol": {"ωB97M-V": -113.6, "PW6B95-D3(BJ)": -125.4, "PBE0-D3(BJ)": -117.9, "r²SCAN-D4": -112.5, "range": "12.9 kJ/mol, 11% of their mean size", "signs": "agree"}, "of_which_zero_point_kJ_mol": -1.2, "reaction_entropy_at_298_K_J_mol_K": 47.5, "ωB97M-V_reaction_free_energy_at_1_bar_kJ_mol": {"100 °C": -130.7, "200 °C": -134.4, "300 °C": -137.9, "400 °C": -141.4}, "paths": [{"whole_spin": "singlet", "tries": 264, "path": "The lowest found. A lower one may exist.", "stages": [{"imaginary_mode_cm-1": "133i", "enthalpy_over_the_free_reactants_at_298_K_kJ_mol": {"ωB97M-V": -5.5, "PW6B95-D3(BJ)": -32.6, "PBE0-D3(BJ)": -25.0, "r²SCAN-D4": -47.5, "range": "42.0 kJ/mol, 152% of their mean size", "signs": "agree"}, "of_which_zero_point_kJ_mol": 2.0, "entropy_at_298_K_J_mol_K": -158.9, "parting": ["Mo–F 1.87 Å, order 0.73", "Al–N 1.80 Å, order 0.99"], "forming": ["Mo–N 3.42 Å, order 0.14", "Al–F 2.20 Å, order 0.17"], "charge_on_the_first_reactants_atoms_e": 0.11, "structure_Å": "Mo 0.00 0.00 0.00; F -1.74 -0.26 -0.41; F 0.13 -1.80 0.50; F 0.50 0.12 -1.74; F -0.18 1.81 -0.09; F -0.42 0.28 1.75; F 1.77 0.08 0.42; Al 0.23 -3.54 -0.84; C -1.90 -5.39 -0.29; H -1.77 -6.49 -0.21; H -2.80 -5.12 0.31; H -2.13 -5.16 -1.34; N -0.72 -4.68 0.15; C -0.36 -4.98 1.52; H -1.17 -4.71 2.23; H 0.54 -4.42 1.82; H -0.14 -6.06 1.66; C 0.06 -2.33 -3.42; H -0.09 -1.28 -3.74; H 1.14 -2.53 -3.36; H -0.35 -2.97 -4.23; N -0.58 -2.60 -2.15; C -2.03 -2.47 -2.23; H -2.49 -2.66 -1.25; H -2.46 -3.18 -2.96; H -2.32 -1.46 -2.56; C 2.71 -4.79 -0.31; H 3.28 -4.55 0.61; H 2.00 -5.60 -0.06; H 3.43 -5.20 -1.04; N 2.01 -3.64 -0.84; C 2.91 -2.57 -1.20; H 3.48 -2.19 -0.32; H 3.65 -2.89 -1.95; H 2.36 -1.71 -1.62"}, {"imaginary_mode_cm-1": "77i", "enthalpy_over_the_free_reactants_at_298_K_kJ_mol": {"ωB97M-V": -118.5, "PW6B95-D3(BJ)": -130.4, "PBE0-D3(BJ)": -116.3, "r²SCAN-D4": -133.1, "range": "16.8 kJ/mol, 13% of their mean size", "signs": "agree"}, "of_which_zero_point_kJ_mol": 9.4, "entropy_at_298_K_J_mol_K": -192.5, "parting": ["Mo–F 2.92 Å, order 0.12", "Al–N 2.15 Å, order 0.35"], "forming": ["Mo–N 2.05 Å, order 0.92", "Al–F 1.69 Å, order 0.96"], "charge_on_the_first_reactants_atoms_e": -0.11, "structure_Å": "Mo 0.00 0.00 0.00; F 0.82 -0.42 -1.57; F -1.09 1.05 1.08; F 0.04 -2.80 -0.82; F -1.51 -0.40 -0.92; F 0.62 1.69 -0.32; F 1.58 -0.32 0.83; Al 0.27 -3.26 0.79; C 2.46 -3.44 2.68; H 3.05 -2.56 3.04; H 3.14 -4.32 2.75; H 1.64 -3.59 3.39; N 1.97 -3.23 1.34; C 3.04 -2.96 0.40; H 3.75 -3.81 0.33; H 2.64 -2.78 -0.61; H 3.62 -2.07 0.69; C -2.14 -4.76 0.71; H -3.03 -4.55 1.34; H -2.20 -5.82 0.40; H -2.23 -4.15 -0.21; N -0.89 -4.48 1.39; C -0.68 -5.37 2.51; H -1.43 -5.22 3.31; H -0.74 -6.43 2.20; H 0.32 -5.21 2.95; C -2.06 -1.58 1.44; H -2.56 -0.63 1.70; H -2.43 -1.95 0.48; H -2.27 -2.33 2.21; N -0.59 -1.38 1.39; C -0.11 -1.13 2.77; H -0.57 -0.21 3.16; H 0.98 -1.06 2.79; H -0.42 -1.98 3.40"}], "lowest_complexes_found": [{"what": "an intermediate with both the old and the new bonds", "enthalpy_over_the_free_reactants_at_298_K_kJ_mol": {"ωB97M-V": -146.8, "PW6B95-D3(BJ)": -152.7, "PBE0-D3(BJ)": -137.4, "r²SCAN-D4": -150.7, "range": "15.3 kJ/mol, 10% of their mean size", "signs": "agree"}, "entropy_at_298_K_J_mol_K": -191.9, "parting": ["Mo–F 2.17 Å, order 0.41", "Al–N 1.99 Å, order 0.52"], "forming": ["Mo–N 2.17 Å, order 0.79", "Al–F 1.77 Å, order 0.64"], "charge_on_the_first_reactants_atoms_e": -0.07}]}], "rates": {"°C": [100, 200, 300, 400], "log10_rate_constant_cm3_per_molecule_and_s": {"ωB97M-V": [-14.1, -14.2, -14.2, -14.2], "PW6B95-D3(BJ)": [-10.4, -11.2, -11.7, -12.1], "PBE0-D3(BJ)": [-11.3, -12.0, -12.4, -12.7], "r²SCAN-D4": [-9.7, -9.9, -10.4, -11.0], "range": [4.4, 4.3, 3.8, 3.2]}, "ωB97M-V_log10_chance_per_collision": [-4.4, -4.6, -4.7, -4.7], "ωB97M-V_limited_at_300_°C_by": "a saddle", "ωB97M-V_tunnelling_factor_at_the_highest_saddle": [1.0, 1.0, 1.0, 1.0]}, "doubts": ["Some of these results are doubtful; see the notes after them."], "notes_on_the_results": {"doubts": ["Its highest saddle lies below the free reactants in electronic energy, where transition-state theory overstates the rate. No barrier was sought on the way into the complex before it."]}, "run_times": ["search over shapes, conformers and spins, with the learned potential OrbMol-v2, 3 runs (7 to 20 atoms): 24 to 53 s each on 4 vCPUs (AMD EPYC, Intel Xeon).", "ωB97X-D3(BJ) relaxations and vibrations, and single points in four functionals, in PySCF, 3 runs (7 to 20 atoms): 222 to 1,291 s each on 8 vCPUs (AMD EPYC, Intel Xeon).", "search over shapes, conformers and spins, with the learned potential OrbMol-v2 (28 atoms): 123 s on 16 vCPUs (AMD EPYC).", "ωB97X-D3(BJ) relaxations and vibrations, and single points in four functionals, in PySCF (28 atoms): 1,302 s on 16 vCPUs (AMD EPYC).", "search for a reaction's path, with the learned potential OrbMol-v2, 2 runs (35 atoms): 2,241 to 2,336 s each on 16 vCPUs (AMD EPYC).", "ωB97X-D3(BJ) saddle search and vibrations, and single points in four functionals, in PySCF, 2 runs (35 atoms): 7,590 to 8,142 s each on 32 vCPUs (AMD EPYC).", "ωB97X-D3(BJ) relaxation of a complex, its vibrations, and single points in four functionals, in PySCF, 2 runs (35 atoms): 9,016 to 10,837 s each on 32 vCPUs (AMD EPYC, Intel Xeon).", "ωB97X-V relaxation of a complex, its vibrations, and single points in four functionals, in PySCF (35 atoms): 26,854 s on 32 vCPUs (AMD EPYC)."]}